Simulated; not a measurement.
{"film": "amorphous InGaZnO₄ of low density (5.24 g/cm³)", "defect": "an oxygen vacancy", "series": "Oxygen vacancies in amorphous InGaZnO₄ of low density (5.24 g/cm³), from site to site", "method": "Plane-wave PAW DFT in our DFT code, at the one k-point (¼, ¼, ¼) and at the film's own fixed lattice. r²SCAN found the structures, with the middle of a smooth cutoff at 330 eV in the searches and then at 540 eV. HSE06, DD-PBE0 and HISS are single points at those structures, at 510 eV. DD-PBE0 has 1/ε∞ = 0.307 of exact exchange, by the film's calculated ε∞, and HISS is a double range-separated hybrid. An even number of electrons was relaxed without spin, and then tested for a lower magnetic state in r²SCAN, but in the hybrids only at saddles with a narrow gap. \"HSE06, relaxed\" is no single point, but has each structure converged again in HSE06. At each charge DFT relaxed starting structures about the site, and for a full shell that stayed there a learned potential proposed more. The lowest form at the site was taken, which needn't be the lowest in the cell. Where hops were searched, it then settled, step by step, into any lower minimum that it reaches with its electrons kept, either over less than 0.2 eV or, if that minimum is no hop away, by a way no higher than its lowest hop. Values are for the settled form unless they say otherwise. A vacancy lies at that O site of the perfect film which is left over when all O are matched to those by the least movement, so it can move while trapped electrons stay on some of the same metals. An ionised one often settles at another site, and its main level then includes that move. Annealing, which wasn't done, would let an ionised one find lower sites and the glass close up further about it, and so raise its levels. A hop moves an O or H by over 1.5 Å to another site, or changes what an H is bonded to. It keeps any trapped electrons at every minimum and saddle on its way, and in r²SCAN has a barrier back of at least 0.15 eV. Its barrier is r²SCAN's highest saddle over the start, with no zero-point energy or correction for images. Where it has several, those within 0.1 eV of that one were tested too, and some lower ones, as where its prefactor is large. Its rate adds the waiting time over any of them that lengthens the wait by a quarter or more in some method. An untested one may still be the slowest. A rate is along that one way, and counts no time in any minimum but the start. A hop's end may fall further. A single hop may be undone, so these aren't the activation energies of diffusion. Climbing-image nudged elastic bands (NEBs) ran towards the likeliest neighbouring minima. A saddle was sought at each hump, and any that converged was relaxed down both sides, until saddles, or NEBs with no hump, joined the two ends, or a few rounds had run. The lowest hops found are given, with each sort of end in turn. Rates are from harmonic transition-state theory with quantum modes and no thermal expansion, times Skodje and Truhlar's tunnelling factor for a parabolic barrier. A prefactor is one saddle's rate divided by exp(−barrier/kT), so it includes the zero-point energy, which the barrier leaves out. Every method's rate has r²SCAN's prefactor, in which any other mode within 15 cm⁻¹ of zero counts as 15. The modes are the whole cell's, at the lower cutoff. Structures and charges are r²SCAN's. In, Ga and Zn count as bonded to O within 2.65, 2.35 and 2.5 Å, and to H within 2.45, 2.2 and 2.25. A bond to O is broken or made if it passes that by 0.15 Å on both sides. Coordinates are in Å from the O, the vacant site, the H or the middle of two H.", "film's_making": "The film is modelled by 8 cubic, periodic and stoichiometric cells of 168 atoms, with no surface and no hydrogen of their own. A learned potential cooled each from a melt, at 10 K/ps from 1,900 to 700 K, in a swollen box that it then released, which left it less dense, with wider voids. r²SCAN relaxed the cells to zero pressure, though a cube keeps a shear stress of about 1 GPa, and aged them: it put a vacancy (neutral, and +2) or a proton at each O, or a hydride beside each metal atom, relaxed, undid that and relaxed again, and kept any form that was over 0.04 eV lower with no O–O or metal–metal bond. A wider search can still find lower ones. A sputtered or ALD film isn't made so, and its structure may differ.", "known_errors": "At 34 sites r²SCAN's search was repeated with twice the effort and another seed. Of their 50 lowest barriers, 37 stayed within 0.05 eV. The rest moved by a median of 24%, and three several-fold, mostly as the defect began in another form. At the full cutoff and with opposite finite differences, 12 hops' r²SCAN prefactors moved by 0.08 of a decade (root mean square; 20%), but the harmonic approximation itself wasn't tested. Converged again in cells eight times as large, in r²SCAN at the lower cutoff, 61 barriers moved by 0.10 eV (root mean square; 12% of their mean), and most where the defect rearranges the film widely. Nine more had saddles whose filled level lay over r²SCAN's conduction edge or within 0.3 eV of it, and at least four of those ionised. Even with their electrons kept at the defect, the nine fell by 25% on average (17% in HSE06 at those structures), and two by over 75%. At the same structures, 31 r²SCAN barriers differed in VASP by 0.05 eV (root mean square; 6%). Against the RPA at the same structures, 36 barriers of defects with H were on average 12% lower in r²SCAN, and 7 to 8% in HSE06 and DD-PBE0, while HISS's scattered by 12%. For 24 of bare vacancies, the root mean square difference was 5% in HSE06 and DD-PBE0, 10% in r²SCAN and 14% in HISS. ", "lab_check": "We found no measured barrier or rate that is known to be this defect's, so these values are unchecked. Models of films' anneals and transistors' drift that were built on like calculations have missed their tests against measurements.", "cell": {"atoms": "In24 Ga24 Zn24 O96", "side_Å": 13.11, "film's_density_g/cm³": 5.24}, "site": "cell 2, site 101 (InGa2Zn), an O that was chosen at random, apart from its cell's others", "charges": [{"charge": "+2", "start": {"vacant_O_site_in_the_perfect_film,_which_isn't_the_chosen_one": {"its_metals_(and_how_many_O_each_has)": "Ga at 1.92 Å (5 O), Zn at 1.97 Å (4 O), In at 2.17 Å (7 O)", "Bader_charge_e": -1.32, "electron's_potential_energy_over_the_mean_at_O_eV": 0.74}}, "search": "25 relaxations at neighbouring places, 78 NEBs and 71 saddles, after pooling with another search in this cell", "hops": [{"hop": "the vacancy moves", "saddles_on_the_way": 2, "film's_change": {"furthest_move": "O by 1.78 Å", "move_over_0.5_Å": "4 O, 2 Ga and 1 In", "bonds_broken": "2 In–O, 2 Ga–O and 2 Zn–O", "bonds_made": "1 In–O and 2 Ga–O"}, "saddle": {"its_unstable_mode_moves_most": "O", "moving_O's_metals": "Zn at 1.79 Å (4 O), Zn at 1.82 Å (3 O)", "atoms_within_3.5_Å_of_the_moving_O_xyz": "O 0.00 0.00 0.00; Zn 1.64 -0.55 0.46; Zn -0.91 -0.14 -1.57; O 1.94 1.45 1.65; Ga 0.55 0.88 2.76; O 0.35 -0.96 2.85; O -2.85 -0.45 -1.27; O -0.97 1.86 2.37; Zn -2.42 0.64 2.23; Zn -2.85 -1.82 0.14; O -0.75 0.94 -3.19; Ga 1.59 3.01 0.71", "imaginary_wavenumber_cm⁻¹": 33}, "end": {"metals_about_the_emptied_site": "GaZn2"}, "end_over_the_start_eV": {"r²SCAN": 0.58, "HSE06": 0.69, "DD-PBE0": 0.73, "HISS": 0.77, "HSE06, relaxed": 0.67}, "barrier_eV": {"r²SCAN": 0.77, "HSE06": 0.95, "DD-PBE0": 1.01, "HISS": 1.09, "HSE06, relaxed": 0.97}, "barrier's_range_across_methods": {"eV": 0.32, "percent_of_their_mean": 33}, "zero-point_change_eV": -0.04, "rates": {"100 °C": {"prefactor_THz": 45.0, "log10_of_the_rate_per_second": {"r²SCAN": 3.3, "HSE06": 0.9, "DD-PBE0": 0.0, "HISS": -1.0, "HSE06, relaxed": 0.6}, "range_in_decades": 4.3}, "250 °C": {"prefactor_THz": 40.0, "log10_of_the_rate_per_second": {"r²SCAN": 6.2, "HSE06": 4.5, "DD-PBE0": 3.9, "HISS": 3.1, "HSE06, relaxed": 4.3}, "range_in_decades": 3.1}, "400 °C": {"prefactor_THz": 38.0, "log10_of_the_rate_per_second": {"r²SCAN": 7.8, "HSE06": 6.5, "DD-PBE0": 6.0, "HISS": 5.4, "HSE06, relaxed": 6.3}, "range_in_decades": 2.4}}}, {"hop": "the vacancy moves", "saddles_on_the_way": 2, "at_the_highest": "a rearrangement on the way", "film's_change": {"furthest_move": "O by 2.57 Å", "move_over_0.5_Å": "4 O, 2 Zn, 1 In and 1 Ga", "bonds_broken": "1 In–O, 3 Ga–O and 3 Zn–O", "bonds_made": "1 In–O, 3 Ga–O and 4 Zn–O"}, "saddle": {"its_unstable_mode_moves_most": "O", "moving_O's_metals": "Ga at 1.82 Å (4 O), In at 1.99 Å (4 O)", "atoms_within_3.5_Å_of_the_moving_O_xyz": "O 0.00 0.00 0.00; Ga -1.76 -0.44 0.00; In 1.43 1.08 -0.86; O -2.00 -0.20 1.83; Zn -1.11 1.41 2.21; O 0.01 2.52 -1.50; O -2.05 -2.27 -0.39; Zn -0.99 -1.97 -2.25; O 0.52 -2.80 -1.47; Ga -1.10 1.47 -2.73; O 2.42 2.13 0.71; O -3.28 0.44 -0.60; O -1.62 -0.27 -2.94; O -0.33 -2.66 2.11; O -1.85 2.70 0.99", "imaginary_wavenumber_cm⁻¹": 75}, "end": {"metals_about_the_emptied_site": "InGaZn"}, "end_over_the_start_eV": {"r²SCAN": 0.28, "HSE06": 0.33, "DD-PBE0": 0.35, "HISS": 0.42}, "barrier_eV": {"r²SCAN": 1.03, "HSE06": 1.04, "DD-PBE0": 1.08, "HISS": 1.14, "HSE06, relaxed": 1.05}, "barrier's_range_across_methods": {"eV": 0.12, "percent_of_their_mean": 11}, "zero-point_change_eV": -0.06, "rates": {"100 °C": {"prefactor_THz": 160.0, "log10_of_the_rate_per_second": {"r²SCAN": 0.3, "HSE06": 0.2, "DD-PBE0": -0.4, "HISS": -1.3, "HSE06, relaxed": 0.0}, "range_in_decades": 1.6}, "250 °C": {"prefactor_THz": 130.0, "log10_of_the_rate_per_second": {"r²SCAN": 4.2, "HSE06": 4.1, "DD-PBE0": 3.7, "HISS": 3.1, "HSE06, relaxed": 4.0}, "range_in_decades": 1.1}, "400 °C": {"prefactor_THz": 120.0, "log10_of_the_rate_per_second": {"r²SCAN": 6.4, "HSE06": 6.3, "DD-PBE0": 6.0, "HISS": 5.5, "HSE06, relaxed": 6.2}, "range_in_decades": 0.9}}, "notes": ["At the end, relaxing in HSE06 led to another structure, with a move of 0.6 Å, so that has no value."]}, {"hop": "the vacancy moves", "saddles_on_the_way": 2, "film's_change": {"furthest_move": "O by 2.23 Å", "move_over_0.5_Å": "2 O, 2 Zn, 2 Ga and 1 In", "bonds_broken": "1 In–O, 1 Ga–O and 1 Zn–O", "bonds_made": "2 In–O, 3 Ga–O and 2 Zn–O"}, "saddle": {"its_unstable_mode_moves_most": "O", "moving_O's_metals": "Zn at 1.88 Å (4 O), Ga at 2.01 Å (5 O), In at 2.22 Å (6 O)", "atoms_within_3.5_Å_of_the_moving_O_xyz": "O 0.00 0.00 0.00; Zn -1.33 -1.32 0.14; Ga 1.72 0.99 -0.33; In -1.44 1.58 -0.60; O 0.53 2.32 -0.77; O 2.59 -0.46 0.63; O -2.81 -0.02 -0.33; Zn 1.93 -2.18 -0.16; O 0.98 -2.57 1.68; Zn -0.38 -1.93 -2.62; In -0.78 1.61 2.80; Ga 2.10 -1.08 2.36; O -2.31 1.95 1.43; O 0.92 -2.83 -1.60; O -1.94 0.92 -2.65; O -2.11 -2.04 -1.87; O 2.78 0.98 -1.85", "imaginary_wavenumber_cm⁻¹": 85}, "end": {"metals_about_the_emptied_site": "In2GaZn"}, "end_over_the_start_eV": {"r²SCAN": 0.88, "HSE06": 0.99, "DD-PBE0": 1.05, "HISS": 1.24, "HSE06, relaxed": 1.01}, "barrier_eV": {"r²SCAN": 1.63, "HSE06": 1.68, "DD-PBE0": 1.73, "HISS": 1.87, "HSE06, relaxed": 1.7}, "barrier's_range_across_methods": {"eV": 0.24, "percent_of_their_mean": 14}, "zero-point_change_eV": -0.05, "rates": {"100 °C": {"prefactor_THz": 33.0, "log10_of_the_rate_per_second": {"r²SCAN": -8.5, "HSE06": -9.1, "DD-PBE0": -9.8, "HISS": -11.7, "HSE06, relaxed": -9.4}, "range_in_decades": 3.3}, "250 °C": {"prefactor_THz": 28.0, "log10_of_the_rate_per_second": {"r²SCAN": -2.2, "HSE06": -2.7, "DD-PBE0": -3.2, "HISS": -4.5, "HSE06, relaxed": -2.9}, "range_in_decades": 2.3}, "400 °C": {"prefactor_THz": 27.0, "log10_of_the_rate_per_second": {"r²SCAN": 1.2, "HSE06": 0.9, "DD-PBE0": 0.5, "HISS": -0.6, "HSE06, relaxed": 0.7}, "range_in_decades": 1.8}}}, {"hop": "the vacancy moves", "saddles_on_the_way": 1, "film's_change": {"furthest_move": "O by 2.04 Å", "move_over_0.5_Å": "6 O, 4 Zn, 2 In and 2 Ga", "bonds_broken": "2 In–O and 5 Zn–O", "bonds_made": "2 In–O and 3 Zn–O"}, "saddle": {"its_unstable_mode_moves_most": "O", "moving_O's_metals": "Ga at 1.76 Å (4 O), In at 2.06 Å (6 O)", "atoms_within_3.5_Å_of_the_moving_O_xyz": "O 0.00 0.00 0.00; Ga 1.60 -0.06 0.73; In -1.88 0.23 0.81; O -2.44 -0.29 -1.27; Ga -1.17 -0.31 -2.59; O -1.42 2.27 1.05; O 2.80 0.48 -0.59; O -0.88 -1.05 2.66; O 1.94 -1.55 1.85; O 0.32 0.69 -3.02; In 0.51 2.77 1.58; Zn 2.12 0.14 -2.45; O 2.38 1.25 1.95; Zn -0.83 -3.11 -1.15; O -0.53 -2.07 -2.74"}, "end": {"metals_about_the_emptied_site": "In3Ga"}, "end_over_the_start_eV": {"r²SCAN": 1.19, "HSE06": 1.38, "DD-PBE0": 1.47, "HISS": 1.62, "HSE06, relaxed": 1.39}, "barrier_eV": {"r²SCAN": 1.64, "HSE06": 1.85, "DD-PBE0": 1.97, "HISS": 2.18}, "barrier's_range_across_methods": {"eV": 0.54, "percent_of_their_mean": 28}, "notes": ["At the saddle, relaxing in HSE06 led to another structure, with a move of 0.6 Å, so that has no value.", "It has no rates, as the start or the saddle has another imaginary mode, or the saddle none."]}]}, {"charge": "0", "start": {"vacant_O_site_in_the_perfect_film": {"its_metals_(and_how_many_O_each_has)": "Ga at 1.89 Å (4 O), Ga at 1.91 Å (5 O), Zn at 2.04 Å (4 O), In at 2.42 Å (5 O)", "Bader_charge_e": -1.31, "electron's_potential_energy_over_the_mean_at_O_eV": -0.69}, "trapped_electrons": {"of_the_highest_filled_level": "Ga with 3 O has 19% (and gains 0.72 e), Zn with 3 O has 17% (and gains 0.43 e)", "closest_of_those_metals": "Ga–Zn at 2.57 Å, against 3.36 in the perfect film"}}, "search": "13 relaxations at neighbouring places, 22 NEBs and 22 saddles", "ionising": "It can give electrons to the conduction band. In r²SCAN the lowest such way found has its top 0.56 eV over the start. That is only an upper bound, and has no rate, since the band lies well over its true edge at this k-point.", "hops": [{"hop": "the vacancy moves", "saddles_on_the_way": 1, "film's_change": {"furthest_move": "O by 2.08 Å", "move_over_0.5_Å": "2 O, 2 Zn and 1 Ga", "bonds_broken": "1 In–O, 1 Ga–O and 1 Zn–O", "bonds_made": "1 In–O, 2 Ga–O and 2 Zn–O"}, "saddle": {"its_unstable_mode_moves_most": "O", "moving_O's_metals": "Ga at 1.82 Å (4 O), In at 2.04 Å (4 O), Zn at 2.10 Å (3 O)", "atoms_within_3.5_Å_of_the_moving_O_xyz": "O 0.00 0.00 0.00; Ga -1.61 -0.28 0.80; In 1.53 1.35 -0.09; Zn -0.47 -1.25 -1.62; Ga -1.15 1.28 -2.18; O 0.64 -2.58 -0.83; O -1.95 -2.10 0.53; O -1.51 0.03 2.59; O 0.47 3.04 -0.47; O -3.18 0.49 0.22; O 2.81 1.06 -1.68", "imaginary_wavenumber_cm⁻¹": 147}, "end": {"trapped_electrons": {"of_the_highest_filled_level": "In with 4 O has 32% (and gains 0.73 e)"}, "metals_about_the_emptied_site": "InGaZn"}, "end_over_the_start_eV": {"r²SCAN": -1.33, "HSE06": -1.25, "DD-PBE0": -1.15, "HISS": -1.04, "HSE06, relaxed": -1.29}, "barrier_eV": {"r²SCAN": 0.46, "HSE06": 0.58, "DD-PBE0": 0.67, "HISS": 0.78, "HSE06, relaxed": 0.59}, "barrier's_range_across_methods": {"eV": 0.32, "percent_of_their_mean": 52}, "zero-point_change_eV": -0.05, "rates": {"100 °C": {"prefactor_THz": 260.0, "log10_of_the_rate_per_second": {"HSE06": 6.6, "DD-PBE0": 5.4, "HISS": 3.9}, "range_in_decades": 2.7}, "250 °C": {"prefactor_THz": 230.0, "log10_of_the_rate_per_second": {"HSE06": 8.8, "DD-PBE0": 7.9, "HISS": 6.9}, "range_in_decades": 1.9}, "400 °C": {"prefactor_THz": 220.0, "log10_of_the_rate_per_second": {"HSE06": 10.0, "DD-PBE0": 9.3, "HISS": 8.5}, "range_in_decades": 1.5}}, "notes": ["At the saddle, in r²SCAN and relaxed HSE06, the highest filled level lies over the conduction edge or within 0.3 eV of it, so in a larger cell the band may take its electrons.", "At the end, in r²SCAN and HSE06, the highest filled level lies over the conduction edge or within 0.3 eV of it, so in a larger cell the band may take its electrons."]}]}], "note_on_the_runs": "A run of rough relaxations has up to four, with the time of all and the steps of the longest.", "run_times": ["rough r²SCAN relaxations of a search, in our DFT code, 10 runs (167 atoms): 59 to 1,084 s each on 8 vCPUs (AMD EPYC, Intel Xeon).", "rough r²SCAN bands, with their saddles and descents, in our DFT code, 100 runs (167 atoms): 120 to 2,425 s each on 8 vCPUs (AMD EPYC, AMD EPYC 9755, Intel Xeon).", "rough r²SCAN relaxations of a search, in our DFT code, 3 runs (167 atoms): 523 to 1,794 s each on 4 vCPUs (AMD EPYC, Intel Xeon).", "a rough r²SCAN saddle and its descents, in our DFT code (167 atoms): 560 s on 4 vCPUs (AMD EPYC 9755).", "r²SCAN saddle search and single point, in our DFT code, 6 runs (167 atoms): 292 to 575 s each on 8 vCPUs (AMD EPYC, Intel Xeon).", "single points in HSE06, DD-PBE0, HISS, with the search for lower states, in our DFT code, 8 runs (167 atoms): 39 to 64 s each on one H100.", "HSE06 saddle search and single point, in our DFT code, 4 runs (167 atoms): 31 to 75 s each on one H100.", "r²SCAN relaxation and single point, in our DFT code, 5 runs (167 atoms): 239 to 428 s each on 8 vCPUs (AMD EPYC, AMD EPYC 9755, Intel Xeon).", "HSE06 relaxation and single point, in our DFT code, 4 runs (167 atoms): 22 to 27 s each on one H100.", "the whole cell's rough r²SCAN force constants, by finite differences, in our DFT code, 5 runs (167 atoms): 181 to 246 s each on one H100.", "single points in HSE06, DD-PBE0, HISS, with the search for lower states, in our DFT code, 2 runs (167 atoms): 43 to 107 s each on one H200.", "HSE06 saddle search and single point, in our DFT code (167 atoms): 34 s on one H200.", "HSE06 relaxation and single point, in our DFT code (167 atoms): 28 s on one H200.", "the whole cell's rough r²SCAN force constants, by finite differences, in our DFT code, 2 runs (167 atoms): 180 to 188 s each on one H200."]}